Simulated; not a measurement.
{"material": "R-3m RbDyS₂(10-14) on Pnnm FeP₂(010)", "family": "junctions of semiconductors and insulators", "design": {"substrate": "FeP2", "film": "RbDyS2", "fit": 1}, "method": "One abrupt interface between two stoichiometric slabs in vacuum, at 0 K, with the film strained to the substrate. Indices are on the axes of each space group's standard setting. Each crystal was relaxed beforehand in r²SCAN+rVV10 in VASP. The learned potential PET-MAD ranked its faces and endings, and with D3 chose the arrangement, and but for magnetic metals and some other magnets set the film's thinning and inner displacements and each slab's far face, which DFT holds as they are. r²SCAN+rVV10 in our DFT code (PAW, 480 eV, dipole correction) relaxed up to 6 Å on each side of the interface, and the same atoms of each slab alone, for up to three pairs of endings. The values are those of the pair with the highest work of separation less the cost of its two cuts, which is the potential's less what the bare slabs gain in DFT. Band edges are those of the unstrained bulk crystals in HSE06, plus any spin–orbit shift from r²SCAN in VASP, lined up by the atoms' potentials in each slab's middle, and followed to the interface along any field there.", "check_against_measurements": {"summary": "The valence offsets were compared with published measurements on 103 pairs, whatever face was measured, and the conduction offsets on 40, many of them derived from measured gaps. They were 0.91 and 0.93 eV off (root mean square). Half of the valence offsets were within 0.38 eV, but 19 missed by over 1 eV, and the worst by 3.9 eV. Sorted afterwards, those with a face that is said to be made neutral by a partly filled plane, or with a warning of a field, did no better than predicting no change, and those with a gap of over 6 eV were about 1.2 eV off. The work and the dipole are unchecked. About a fifth of the library was added after this comparison: most of its magnets, ordered alloys and semimetals, every crystal of over 24 atoms, and those with Pr, Nd or a noble gas.", "properties": {"valence offset": {"bar": "missed, with a mean error in a change of 0.92 eV, against a bar of 0.35 and 1.76 for predicting no change", "least_change_taken_as_resolved": "0.95 eV"}, "conduction offset": {"bar": "missed, with a mean error in a change of 0.70 eV, against a bar of 0.35 and 1.42 for predicting no change", "least_change_taken_as_resolved": "0.95 eV"}}}, "known_limit": "Where our DFT code holds a lanthanide's 4f shell in the core, it uses pslibrary's PAW files with an added f projector. That projector was set by agreement with VASP, so a repeat in VASP isn't wholly independent.", "warnings": ["The 4f electrons of Dy are held in the core, as for a trivalent atom, by pslibrary's PAW files with an added f projector that was set by agreement with VASP.", "Nothing tests how far the two crystals would react in time, or whether this interface could be grown. Other faces, endings or oxygen contents can give very different values."], "caution": "Some of these results are doubtful; see the notes after them.", "substrate": {"formula": "FeP2", "space_group": "Pnnm", "lattice_lengths_A": [4.918, 5.621, 2.711], "face": "(010)", "cells_in_the_ending": 1, "outer_planes_before_relaxing": "P, Fe at 0.7 Å, P at 1.5 Å, P at 2.8 Å", "on_the_relaxed_bare_face": "each element's outermost atom lies at a depth of 0.0 Å for P and 0.9 Å for Fe", "hse06_gap_eV": 1.61, "r2scan_rvv10_gap_without_spin_orbit_coupling_eV": 0.68, "spin_orbit_coupling_included": false, "bare_ionisation_energy_eV": 6.49, "bare_electron_affinity_eV": 4.88}, "film": {"formula": "RbDyS2", "space_group": "R-3m", "lattice_lengths_A": [4.041, 4.041, 22.827], "face": "(10-14)", "cells_in_the_ending": 1, "outer_planes_before_relaxing": "RbDyS, S at 0.5 Å, RbDyS at 3.1 Å", "on_the_relaxed_bare_face": "each element's outermost atom lies at a depth of 0.0 Å for Rb, 0.1 Å for S and 0.5 Å for Dy", "note": "The lattice lengths are the unstrained crystal's, and the bare levels the strained film's.", "hse06_gap_eV": 3.14, "r2scan_rvv10_gap_without_spin_orbit_coupling_eV": 2.6, "spin_orbit_coupling_included": true, "bare_ionisation_energy_eV": 5.14, "bare_electron_affinity_eV": 2.0}, "fit": "3 cells of RbDyS₂(10-14) on 8 of FeP₂(010), with [12-3-1] along [100], in 106.7 Å² and 276 atoms; the film is strained by +0.5% and −1.9% in the plane and +0.4% along its normal", "values": {"valence_offset_eV": -0.59, "conduction_offset_eV": 0.93, "work_of_separation_J_per_m2": 0.55, "shortest_distance_across_A": 2.16, "interface_dipole_eV": -1.94, "alignment": "straddling (type I), with the lower conduction edge in FeP₂ and the higher valence edge in FeP₂"}, "standard_errors": {}, "definitions": {"valence_offset_eV": "The film's valence edge less the substrate's.", "conduction_offset_eV": "The film's conduction edge less the substrate's.", "work_of_separation_J_per_m2": "The energy to part the interface into two relaxed slabs, with the film still strained.", "shortest_distance_across_A": "The shortest distance between an atom of the substrate and one of the film.", "interface_dipole_eV": "How far joining raises the film's levels against the substrate's, from where a common vacuum level puts them."}, "search": ["the learned potential PET-MAD, with D3's dispersion, relaxed 32 placings, and has a work of separation of 0.69 J/m² for this one", "FeP₂ ends, before relaxing and in one cell of its face, in P, Fe at 0.7 Å, P at 1.5 Å, P at 2.8 Å", "RbDyS₂ ends, before relaxing and in one cell of its face, in RbDyS, S at 0.5 Å, RbDyS at 3.1 Å", "the potential has no spin, and was given Y in place of Dy"], "other_endings": [], "bonding": "shortest distance across 2.16 Å (S–P, the film's atom first); contacts within 1.17 times their covalent radii and 0.7 Å of both atoms' shortest: S–P 0.9 per nm² at 2.16 Å, S–Fe 0.9 per nm² at 2.62 Å, Dy–P 3.8 per nm² at 2.86–3.05 Å, Rb–P 4.7 per nm² at 3.13–3.51 Å, Dy–Fe 0.9 per nm² at 3.49 Å, Rb–Fe 0.9 per nm² at 3.55 Å", "structure": {"cell_A": [[0.0, 9.836, 0.0], [-10.843, -4.918, 0.0], [0.0, 0.0, 56.0]], "symbols": "P Fe P P Fe P P Fe P P Fe P P Fe P P Fe P P Fe P P Fe P P Fe P P Fe P P Fe P P Fe P P Fe P P Fe P P Fe P P Fe P P Fe P P Fe P P Fe P P Fe P P Fe P P Fe P P Fe P P Fe P P Fe P P Fe P P Fe P P Fe P P Fe P P Fe P P Fe P P Fe P P Fe P P Fe P P Fe P P Fe P P Fe P P Fe P P Fe P P Fe P P Fe P P Fe P P Fe P P Fe P P Fe P P Fe P P Fe P P Fe P P Fe P P Fe P P Fe P P Fe P P Fe P P Fe P P Fe P P Fe P P Fe P P Fe P P Fe P P Fe P P Fe P P Fe P P Fe P P Fe P S Rb Dy S S Rb Dy S S Rb Dy S S Rb Dy S S Rb Dy S S Rb Dy S S Rb Dy S S Rb Dy S S Rb Dy S S Rb Dy S S Rb Dy S S Rb Dy S S Rb Dy S S Rb Dy S S Rb Dy S S Rb Dy S S Rb Dy S S Rb Dy S S Rb Dy S S Rb Dy S S Rb Dy S", "substrate_atoms": 192, "positions_from_the_learned_potential_A": [[-8.13, 4.11, 6.97], [-6.78, 2.54, 7.81], [-8.13, 0.9, 8.42], [-6.78, 3.31, 9.79], [-8.13, 0.01, 10.51], [-6.78, 1.61, 11.23], [-8.13, 4.08, 12.56], [-6.78, 2.46, 13.3], [-8.13, 0.84, 14.03], [-6.78, 3.3, 15.37], [-8.13, 0.0, 16.11], [-6.78, 1.62, 16.84], [-8.13, 4.08, 18.18], [-6.78, 2.46, 18.92], [-8.13, 0.84, 19.65], [-6.78, 3.3, 20.99], [-8.13, 0.0, 21.73], [-6.78, 1.62, 22.46], [-8.14, 4.07, 23.78], [-6.78, 2.47, 24.51], [-8.14, 0.85, 25.21], [-6.77, 3.34, 26.6], [-8.13, 0.08, 27.2], [-6.74, 1.63, 27.99], [-8.13, -0.81, 6.97], [-6.78, -2.38, 7.81], [-8.13, 5.82, 8.42], [-6.78, -1.61, 9.79], [-8.13, 4.92, 10.51], [-6.78, 6.52, 11.23], [-8.13, -0.84, 12.56], [-6.78, -2.46, 13.3], [-8.13, 5.76, 14.03], [-6.78, -1.62, 15.37], [-8.13, 4.92, 16.11], [-6.78, 6.54, 16.84], [-8.13, -0.84, 18.18], [-6.78, -2.46, 18.92], [-8.13, 5.76, 19.65], [-6.78, -1.62, 20.99], [-8.13, 4.92, 21.73], [-6.78, 6.54, 22.46], [-8.13, -0.86, 23.78], [-6.78, -2.47, 24.51], [-8.13, 5.76, 25.23], [-6.79, -1.58, 26.56], [-8.11, 4.98, 27.22], [-6.81, 6.6, 28.03], [-5.42, 4.11, 6.97], [-4.07, 2.54, 7.81], [-5.42, 0.9, 8.42], [-4.07, 3.31, 9.79], [-5.42, 0.01, 10.51], [-4.07, 1.61, 11.23], [-5.42, 4.08, 12.56], [-4.07, 2.46, 13.3], [-5.42, 0.84, 14.03], [-4.07, 3.3, 15.37], [-5.42, -0.0, 16.11], [-4.07, 1.62, 16.84], [-5.42, 4.08, 18.18], [-4.07, 2.46, 18.92], [-5.42, 0.84, 19.65], [-4.07, 3.3, 20.99], [-5.42, -0.0, 21.73], [-4.07, 1.62, 22.46], [-5.43, 4.08, 23.79], [-4.07, 2.47, 24.5], [-5.42, 0.84, 25.18], [-4.09, 3.35, 26.53], [-5.43, 0.05, 27.15], [-4.13, 1.62, 27.89], [-5.42, -0.81, 6.97], [-4.07, 7.46, 7.81], [-5.42, 5.82, 8.42], [-4.07, -1.61, 9.79], [-5.42, 4.92, 10.51], [-4.07, 6.52, 11.23], [-5.42, -0.84, 12.56], [-4.07, 7.38, 13.3], [-5.42, 5.76, 14.03], [-4.07, -1.62, 15.37], [-5.42, 4.92, 16.11], [-4.07, 6.54, 16.84], [-5.42, -0.84, 18.18], [-4.07, 7.38, 18.92], [-5.42, 5.76, 19.65], [-4.07, -1.62, 20.99], [-5.42, 4.92, 21.73], [-4.07, 6.54, 22.46], [-5.42, -0.87, 23.76], [-4.06, 7.37, 24.51], [-5.43, 5.77, 25.25], [-4.07, -1.55, 26.54], [-5.37, 4.98, 27.29], [-4.12, 6.71, 28.04], [-2.71, 4.11, 6.97], [-1.36, 2.54, 7.81], [-2.71, 0.9, 8.42], [-1.36, 3.31, 9.79], [-2.71, 0.01, 10.51], [-1.35, 1.61, 11.23], [-2.71, 4.08, 12.56], [-1.36, 2.46, 13.3], [-2.71, 0.84, 14.03], [-1.36, 3.3, 15.37], [-2.71, -0.0, 16.11], [-1.36, 1.62, 16.84], [-2.71, 4.08, 18.18], [-1.36, 2.46, 18.92], [-2.71, 0.84, 19.65], [-1.36, 3.3, 20.99], [-2.71, -0.0, 21.73], [-1.36, 1.62, 22.46], [-2.71, 4.08, 23.81], [-1.36, 2.46, 24.55], [-2.71, 0.85, 25.24], [-1.38, 3.36, 26.67], [-2.72, 0.07, 27.23], [-1.32, 1.6, 28.04], [-2.71, -0.81, 6.97], [-1.36, 7.46, 7.81], [-2.71, 5.82, 8.42], [-1.36, 8.23, 9.79], [-2.71, 4.92, 10.51], [-1.35, 6.52, 11.23], [-2.71, -0.84, 12.56], [-1.36, 7.38, 13.3], [-2.71, 5.76, 14.03], [-1.36, 8.22, 15.37], [-2.71, 4.92, 16.11], [-1.36, 6.54, 16.84], [-2.71, -0.84, 18.18], [-1.36, 7.38, 18.92], [-2.71, 5.76, 19.65], [-1.36, 8.22, 20.99], [-2.71, 4.92, 21.73], [-1.36, 6.54, 22.46], [-2.7, -0.86, 23.79], [-1.36, 7.37, 24.55], [-2.71, 5.77, 25.28], [-1.34, 8.25, 26.66], [-2.81, 4.99, 27.34], [-1.33, 6.53, 28.12], [-10.84, -0.81, 6.97], [-9.49, -2.38, 7.81], [-10.84, -4.02, 8.42], [-9.49, -1.61, 9.79], [-10.84, -4.91, 10.51], [-9.49, -3.31, 11.23], [0.0, 4.08, 12.56], [-9.49, -2.46, 13.3], [0.0, 0.84, 14.03], [-9.49, -1.62, 15.37], [0.0, 0.0, 16.11], [-9.49, -3.3, 16.84], [0.0, 4.08, 18.18], [-9.49, -2.46, 18.92], [0.0, 0.84, 19.65], [-9.49, -1.62, 20.99], [0.0, 0.0, 21.73], [-9.49, -3.3, 22.46], [-0.0, 4.06, 23.79], [-9.49, -2.46, 24.52], [-10.84, -4.07, 25.25], [-9.48, -1.58, 26.59], [-10.81, -4.84, 27.24], [-9.41, -3.25, 28.07], [-10.84, 4.11, 6.97], [-9.49, 2.54, 7.81], [-10.84, 0.9, 8.42], [-9.49, 3.31, 9.79], [-10.84, 0.01, 10.51], [-9.49, 1.61, 11.23], [0.0, 9.0, 12.56], [-9.49, 2.46, 13.3], [0.0, 5.76, 14.03], [-9.49, 3.3, 15.37], [0.0, 4.92, 16.11], [-9.49, 1.62, 16.84], [0.0, 9.0, 18.18], [-9.49, 2.46, 18.92], [0.0, 5.76, 19.65], [-9.49, 3.3, 20.99], [0.0, 4.92, 21.73], [-9.49, 1.62, 22.46], [-0.0, 8.98, 23.8], [-9.49, 2.46, 24.52], [-0.01, 5.76, 25.24], [-9.48, 3.34, 26.6], [-0.0, 4.98, 27.24], [-9.47, 1.65, 28.07], [-5.84, 0.75, 48.98], [-6.57, 4.01, 49.03], [-4.75, -1.66, 48.54], [-7.34, -2.6, 48.56], [-4.78, -1.75, 45.89], [-9.15, 3.12, 45.79], [-7.38, -2.69, 45.79], [-9.94, -3.56, 45.58], [-7.35, -2.63, 43.0], [-4.51, -1.07, 42.78], [-6.32, 4.67, 42.78], [-8.89, 3.78, 42.55], [-6.29, 4.7, 40.01], [-7.05, -1.93, 39.78], [-8.86, 3.81, 39.78], [-7.83, 1.28, 39.55], [-8.83, 3.84, 37.01], [-5.99, 5.41, 36.78], [-4.18, -0.33, 36.78], [-6.76, -1.22, 36.56], [-4.18, -0.24, 34.04], [-8.53, 4.57, 33.86], [-6.74, -1.2, 33.78], [-9.35, -2.11, 33.53], [-6.74, -1.01, 31.04], [-3.95, 0.52, 30.83], [-5.61, 6.4, 30.63], [-8.11, 5.27, 30.8], [-9.45, 2.39, 48.98], [-10.19, -4.18, 49.03], [-8.36, -0.02, 48.54], [-0.11, 3.96, 48.56], [-8.4, -0.11, 45.89], [-1.92, -0.16, 45.79], [-0.15, 3.87, 45.79], [-2.71, 3.0, 45.58], [-0.12, 3.92, 43.0], [-8.12, 0.57, 42.78], [-9.93, -3.53, 42.78], [-1.66, 0.5, 42.55], [-9.9, -3.49, 40.01], [-10.67, -0.29, 39.78], [-1.64, 0.53, 39.78], [-0.6, 7.83, 39.55], [-1.61, 0.56, 37.01], [-9.6, -2.79, 36.78], [-7.8, 1.31, 36.78], [-10.37, 0.42, 36.56], [-7.78, 1.34, 34.05], [-1.32, 1.23, 33.65], [-10.36, 0.44, 33.77], [-2.12, 4.47, 33.36], [-10.22, 0.44, 31.08], [-7.55, 2.16, 30.95], [-9.18, -2.08, 30.75], [-1.17, 2.26, 30.1], [-2.22, -0.89, 48.98], [-2.96, 2.37, 49.03], [-1.13, 6.53, 48.54], [-3.72, 5.6, 48.56], [-1.17, 6.44, 45.89], [-5.54, 1.48, 45.79], [-3.76, 5.51, 45.79], [-6.33, 4.64, 45.58], [-3.74, 5.56, 43.0], [-0.89, 7.13, 42.78], [-2.7, 3.03, 42.78], [-5.28, 2.14, 42.55], [-2.67, 3.06, 40.01], [-3.44, 6.27, 39.78], [-5.25, 2.17, 39.78], [-4.21, -0.36, 39.55], [-5.22, 2.2, 37.01], [-2.37, 3.77, 36.78], [-0.57, 7.87, 36.78], [-3.14, 6.97, 36.56], [-0.52, 7.91, 34.02], [-4.97, 2.95, 33.77], [-3.12, 7.05, 33.8], [-5.66, 6.13, 33.49], [-3.04, 7.34, 31.18], [-0.12, 8.63, 30.41], [-1.95, 4.98, 30.63], [-4.28, 4.23, 29.45]], "relaxed_positions_A": [[-8.13, 4.11, 6.97], [-6.78, 2.54, 7.81], [-8.13, 0.9, 8.42], [-6.78, 3.31, 9.79], [-8.13, 0.01, 10.51], [-6.78, 1.61, 11.23], [-8.13, 4.08, 12.56], [-6.78, 2.46, 13.3], [-8.13, 0.84, 14.03], [-6.78, 3.3, 15.37], [-8.13, 0.0, 16.11], [-6.78, 1.62, 16.84], [-8.13, 4.08, 18.18], [-6.78, 2.46, 18.92], [-8.13, 0.84, 19.65], [-6.78, 3.3, 20.99], [-8.13, 0.0, 21.73], [-6.78, 1.62, 22.46], [-8.14, 4.07, 23.79], [-6.77, 2.46, 24.53], [-8.13, 0.85, 25.25], [-6.76, 3.3, 26.63], [-8.12, 0.06, 27.22], [-6.74, 1.6, 28.06], [-8.13, -0.81, 6.97], [-6.78, -2.38, 7.81], [-8.13, 5.82, 8.42], [-6.78, -1.61, 9.79], [-8.13, 4.92, 10.51], [-6.78, 6.52, 11.23], [-8.13, -0.84, 12.56], [-6.78, -2.46, 13.3], [-8.13, 5.76, 14.03], [-6.78, -1.62, 15.37], [-8.13, 4.92, 16.11], [-6.78, 6.54, 16.84], [-8.13, -0.84, 18.18], [-6.78, -2.46, 18.92], [-8.13, 5.76, 19.65], [-6.78, -1.62, 20.99], [-8.13, 4.92, 21.73], [-6.78, 6.54, 22.46], [-8.13, -0.86, 23.79], [-6.77, -2.47, 24.54], [-8.13, 5.75, 25.26], [-6.77, -1.61, 26.61], [-8.13, 4.95, 27.26], [-6.77, 6.55, 28.1], [-5.42, 4.11, 6.97], [-4.07, 2.54, 7.81], [-5.42, 0.9, 8.42], [-4.07, 3.31, 9.79], [-5.42, 0.01, 10.51], [-4.07, 1.61, 11.23], [-5.42, 4.08, 12.56], [-4.07, 2.46, 13.3], [-5.42, 0.84, 14.03], [-4.07, 3.3, 15.37], [-5.42, 0.0, 16.11], [-4.07, 1.62, 16.84], [-5.42, 4.08, 18.18], [-4.07, 2.46, 18.92], [-5.42, 0.84, 19.65], [-4.07, 3.3, 20.99], [-5.42, 0.0, 21.73], [-4.07, 1.62, 22.46], [-5.42, 4.08, 23.79], [-4.06, 2.47, 24.52], [-5.42, 0.85, 25.22], [-4.07, 3.31, 26.6], [-5.4, 0.05, 27.18], [-4.07, 1.58, 28.03], [-5.42, -0.81, 6.97], [-4.07, 7.46, 7.81], [-5.42, 5.82, 8.42], [-4.07, -1.61, 9.79], [-5.42, 4.92, 10.51], [-4.07, 6.52, 11.23], [-5.42, -0.84, 12.56], [-4.07, 7.38, 13.3], [-5.42, 5.76, 14.03], [-4.07, -1.62, 15.37], [-5.42, 4.92, 16.11], [-4.07, 6.54, 16.84], [-5.42, -0.84, 18.18], [-4.07, 7.38, 18.92], [-5.42, 5.76, 19.65], [-4.07, -1.62, 20.99], [-5.42, 4.92, 21.73], [-4.07, 6.54, 22.46], [-5.42, -0.86, 23.78], [-4.06, 7.37, 24.53], [-5.42, 5.75, 25.28], [-4.06, -1.61, 26.58], [-5.39, 4.94, 27.3], [-4.15, 6.64, 28.09], [-2.71, 4.11, 6.97], [-1.36, 2.54, 7.81], [-2.71, 0.9, 8.42], [-1.36, 3.31, 9.79], [-2.71, 0.01, 10.51], [-1.35, 1.61, 11.23], [-2.71, 4.08, 12.56], [-1.36, 2.46, 13.3], [-2.71, 0.84, 14.03], [-1.36, 3.3, 15.37], [-2.71, 0.0, 16.11], [-1.36, 1.62, 16.84], [-2.71, 4.08, 18.18], [-1.36, 2.46, 18.92], [-2.71, 0.84, 19.65], [-1.36, 3.3, 20.99], [-2.71, 0.0, 21.73], [-1.36, 1.62, 22.46], [-2.71, 4.08, 23.81], [-1.36, 2.45, 24.56], [-2.71, 0.84, 25.25], [-1.38, 3.36, 26.65], [-2.7, 0.05, 27.24], [-1.33, 1.58, 28.03], [-2.71, -0.81, 6.97], [-1.36, 7.46, 7.81], [-2.71, 5.82, 8.42], [-1.36, 8.23, 9.79], [-2.71, 4.92, 10.51], [-1.35, 6.52, 11.23], [-2.71, -0.84, 12.56], [-1.36, 7.38, 13.3], [-2.71, 5.76, 14.03], [-1.36, 8.22, 15.37], [-2.71, 4.92, 16.11], [-1.36, 6.54, 16.84], [-2.71, -0.84, 18.18], [-1.36, 7.38, 18.92], [-2.71, 5.76, 19.65], [-1.36, 8.22, 20.99], [-2.71, 4.92, 21.73], [-1.36, 6.54, 22.46], [-2.7, -0.86, 23.8], [-1.35, 7.36, 24.56], [-2.71, 5.77, 25.3], [-1.33, 8.21, 26.7], [-2.76, 4.99, 27.34], [-1.29, 6.46, 28.2], [-10.84, -0.81, 6.97], [-9.49, -2.38, 7.81], [-10.84, -4.02, 8.42], [-9.49, -1.61, 9.79], [-10.84, -4.91, 10.51], [-9.49, -3.31, 11.23], [0.0, 4.08, 12.56], [-9.49, -2.46, 13.3], [0.0, 0.84, 14.03], [-9.49, -1.62, 15.37], [0.0, 0.0, 16.11], [-9.49, -3.3, 16.84], [0.0, 4.08, 18.18], [-9.49, -2.46, 18.92], [0.0, 0.84, 19.65], [-9.49, -1.62, 20.99], [0.0, 0.0, 21.73], [-9.49, -3.3, 22.46], [0.01, 4.06, 23.8], [-9.48, -2.47, 24.53], [-10.84, -4.07, 25.27], [-9.46, -1.62, 26.62], [-10.82, -4.84, 27.27], [-9.41, -3.28, 28.13], [-10.84, 4.11, 6.97], [-9.49, 2.54, 7.81], [-10.84, 0.9, 8.42], [-9.49, 3.31, 9.79], [-10.84, 0.01, 10.51], [-9.49, 1.61, 11.23], [0.0, 9.0, 12.56], [-9.49, 2.46, 13.3], [0.0, 5.76, 14.03], [-9.49, 3.3, 15.37], [0.0, 4.92, 16.11], [-9.49, 1.62, 16.84], [0.0, 9.0, 18.18], [-9.49, 2.46, 18.92], [0.0, 5.76, 19.65], [-9.49, 3.3, 20.99], [0.0, 4.92, 21.73], [-9.49, 1.62, 22.46], [-0.0, 8.98, 23.81], [-9.49, 2.46, 24.53], [0.01, 5.75, 25.26], [-9.48, 3.3, 26.63], [0.03, 4.94, 27.24], [-9.48, 1.63, 28.14], [-5.88, 0.72, 49.05], [-6.61, 3.98, 49.1], [-4.79, -1.69, 48.61], [-7.38, -2.63, 48.63], [-4.82, -1.79, 45.96], [-9.19, 3.09, 45.86], [-7.42, -2.72, 45.86], [-9.98, -3.59, 45.64], [-7.39, -2.67, 43.07], [-4.55, -1.1, 42.84], [-6.36, 4.64, 42.84], [-8.93, 3.74, 42.62], [-6.33, 4.67, 40.08], [-7.1, -1.96, 39.85], [-8.91, 3.78, 39.85], [-7.87, 1.24, 39.62], [-8.88, 3.81, 37.08], [-6.03, 5.37, 36.85], [-4.23, -0.36, 36.85], [-6.8, -1.26, 36.62], [-4.23, -0.27, 34.12], [-8.56, 4.54, 33.93], [-6.78, -1.23, 33.87], [-9.38, -2.15, 33.61], [-6.79, -1.03, 31.11], [-4.0, 0.52, 30.99], [-5.64, 6.38, 30.72], [-8.14, 5.25, 30.86], [-9.49, 2.35, 49.05], [-10.23, -4.22, 49.1], [-8.4, -0.06, 48.61], [-0.15, 3.93, 48.63], [-8.44, -0.15, 45.96], [-1.96, -0.19, 45.86], [-0.19, 3.84, 45.86], [-2.75, 2.97, 45.64], [-0.17, 3.89, 43.07], [-8.16, 0.54, 42.84], [-9.97, -3.56, 42.84], [-1.71, 0.47, 42.62], [-9.94, -3.53, 40.08], [-10.71, -0.32, 39.85], [-1.68, 0.5, 39.85], [-0.64, 7.8, 39.62], [-1.65, 0.53, 37.08], [-9.65, -2.82, 36.85], [-7.84, 1.28, 36.85], [-10.42, 0.38, 36.62], [-7.83, 1.3, 34.12], [-1.36, 1.18, 33.75], [-10.4, 0.41, 33.85], [-2.17, 4.44, 33.44], [-10.28, 0.38, 31.15], [-7.61, 2.13, 31.02], [-9.21, -2.13, 30.86], [-1.2, 2.21, 30.09], [-2.26, -0.92, 49.05], [-3.0, 2.34, 49.1], [-1.17, 6.5, 48.61], [-3.76, 5.57, 48.63], [-1.21, 6.41, 45.96], [-5.58, 1.45, 45.86], [-3.8, 5.48, 45.86], [-6.37, 4.61, 45.64], [-3.78, 5.53, 43.07], [-0.93, 7.1, 42.84], [-2.74, 3.0, 42.84], [-5.32, 2.1, 42.62], [-2.71, 3.03, 40.08], [-3.48, 6.24, 39.85], [-5.29, 2.14, 39.85], [-4.25, -0.4, 39.62], [-5.26, 2.17, 37.08], [-2.42, 3.74, 36.85], [-0.61, 7.84, 36.85], [-3.19, 6.94, 36.62], [-0.55, 7.87, 34.09], [-5.02, 2.93, 33.85], [-3.16, 7.02, 33.89], [-5.7, 6.12, 33.56], [-3.07, 7.33, 31.26], [-0.16, 8.59, 30.56], [-2.02, 4.96, 30.75], [-4.39, 4.21, 29.61]], "largest_force_eV_per_A": 0.037}, "notes_on_the_results": {"warnings": ["Alone, the slab of FeP₂ has states deep in its gap, as a face that isn't fully reconstructed does. Its bare levels, the dipole and the work may therefore be far from a real surface's, and so may the line-up where the crystals hardly bond.", "The joined cell has next to no gap in r²SCAN, so the offsets depend on how the states there are filled.", "The joined cell has rearranged, moving an atom of S in RbDyS₂ by 1.2 Å, and another search could end elsewhere."]}, "run_times": ["structure search with the learned potential PET-MAD and D3 (276 atoms): 634 s on 16 vCPUs (AMD EPYC).", "r²SCAN+rVV10 potentials and edges of a bulk crystal in our DFT code, 2 runs (4 to 6 atoms): 4 to 7 s each on 16 vCPUs (AMD EPYC).", "HSE06 band edges of a bulk crystal in our DFT code (6 atoms): 6 s on 16 vCPUs (AMD EPYC).", "HSE06 band edges of a bulk crystal in our DFT code (4 atoms): 16 s on 16 vCPUs (AMD EPYC).", "r²SCAN+rVV10 relaxation of a slab in our DFT code, 3 runs (84 to 276 atoms): 209 to 1,629 s each on 16 vCPUs (AMD EPYC, Intel Xeon).", "r²SCAN+rVV10 single point of a slab in our DFT code, 3 runs (84 to 276 atoms): 77 to 823 s each on 16 vCPUs (AMD EPYC, Intel Xeon)."]}